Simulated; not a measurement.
{"series": "The ideal strength of L1₂ Al3Sc in tension along [1 1 1], by pressure", "what_changes": "the hydrostatic pressure", "about": "These values are gathered from the members' own records, and the series may have further members that aren't given here. A pair of members is compared in the methods that have both. The methods disagree on it if two put it in opposite orders, each by more than any stated margin, and it's otherwise too close to tell if one is within that margin. Signs are counted likewise. A percentage is null where the mean size is within the margin. Agreement between methods doesn't show that they're right.", "quantities": [{"quantity": "the peak stress, in GPa", "methods_and_checks": [{"for": ["-2 GPa", "4 GPa", "8 GPa"], "about": "The ideal strength is the first peak of the true stress against the engineering strain, along a path that keeps the cell's periodicity and the symmetry that the load leaves. It is an upper bound for a crystal with no defects, and real ones usually fail far below it. Each functional followed its own path in VASP 6.6.1 (a patched build). Values of this sort haven't been checked against measurements."}, {"for": ["0 GPa"], "about": "The ideal strength is the first peak of the true stress against the engineering strain, along a path that keeps the cell's periodicity and the symmetry that the load leaves. It is an upper bound for a crystal with no defects, and real ones usually fail far below it. Each functional followed its own path in VASP 6.6.1 (a patched build). On the cases calculated so far, the main method missed its check against published measurements, most of them taken from abstracts or at second hand: the limit in tension should be at least the strength of the best whiskers, nanowires and sheets, and was 2.4 times that at the median of 31 axes. But it was over 10% below in 5, mostly fcc metals along [1 1 0], whose measurements are themselves doubtful. Over all, the order was right in 84% of the pairs whose measurements differ by over 30%."}], "members": [{"member": "-2 GPa", "r2SCAN": 14.2, "PBEsol": 14.0, "RPBE": 11.5}, {"member": "0 GPa", "r2SCAN": 16.2, "PBEsol": 16.2, "RPBE": 13.6}, {"member": "4 GPa", "note": "In r²SCAN the path becomes unstable at about 17.0% strain and 20.0 GPa, which is 98% of its highest stress, by a soft phonon at q = (0.5, 0.5, 0.5). Beyond that the crystal would leave this path. It may fail there, or turn into a less symmetric form that carries more, which wasn't followed.", "r2SCAN": 20.4, "PBEsol": 20.6, "RPBE": 18.0}, {"member": "8 GPa", "r2SCAN": 24.6, "PBEsol": 25.1, "RPBE": 22.4}], "agreement": {"margin": 0.2, "all methods": {"on_each_member's_sign": {"agree": 4, "disagree": 0}, "on_each_pair's_order": {"agree": 6, "disagree": 0}}, "PBEsol against r2SCAN": {"on_each_member's_sign": {"agree": 4, "disagree": 0}, "on_each_pair's_order": {"agree": 6, "disagree": 0}, "mean_difference": 0.125, "mean_absolute_difference_as_percent_of_the_mean_size": 1.2, "mean_absolute_difference_in_changes_between_members_as_percent_of_their_mean_size": 6.5}, "RPBE against r2SCAN": {"on_each_member's_sign": {"agree": 4, "disagree": 0}, "on_each_pair's_order": {"agree": 6, "disagree": 0}, "mean_difference": -2.48, "mean_absolute_difference_as_percent_of_the_mean_size": 13.1, "mean_absolute_difference_in_changes_between_members_as_percent_of_their_mean_size": 4.8}}}, {"quantity": "the strain at the peak, in per cent", "methods_and_checks": [{"for": ["-2 GPa", "4 GPa", "8 GPa"], "about": "The ideal strength is the first peak of the true stress against the engineering strain, along a path that keeps the cell's periodicity and the symmetry that the load leaves. It is an upper bound for a crystal with no defects, and real ones usually fail far below it. Each functional followed its own path in VASP 6.6.1 (a patched build). Values of this sort haven't been checked against measurements."}, {"for": ["0 GPa"], "about": "The ideal strength is the first peak of the true stress against the engineering strain, along a path that keeps the cell's periodicity and the symmetry that the load leaves. It is an upper bound for a crystal with no defects, and real ones usually fail far below it. Each functional followed its own path in VASP 6.6.1 (a patched build). On the cases calculated so far, the main method missed its check against published measurements, most of them taken from abstracts or at second hand: the limit in tension should be at least the strength of the best whiskers, nanowires and sheets, and was 2.4 times that at the median of 31 axes. But it was over 10% below in 5, mostly fcc metals along [1 1 0], whose measurements are themselves doubtful. Over all, the order was right in 84% of the pairs whose measurements differ by over 30%."}], "members": [{"member": "-2 GPa", "r2SCAN": 17.5, "PBEsol": 20.0, "RPBE": 20.0}, {"member": "0 GPa", "r2SCAN": 20.0, "PBEsol": 27.5, "RPBE": 27.5}, {"member": "4 GPa", "note": "In r²SCAN the path becomes unstable at about 17.0% strain and 20.0 GPa, which is 98% of its highest stress, by a soft phonon at q = (0.5, 0.5, 0.5). Beyond that the crystal would leave this path. It may fail there, or turn into a less symmetric form that carries more, which wasn't followed.", "r2SCAN": 20.0, "PBEsol": 30.0, "RPBE": 30.0}, {"member": "8 GPa", "r2SCAN": 27.5, "PBEsol": 32.5, "RPBE": 32.5}], "agreement": {"margin": 2.0, "all methods": {"on_each_member's_sign": {"agree": 4, "disagree": 0}, "on_each_pair's_order": {"agree": 5, "disagree": 0, "too_close_to_tell": 1}}, "PBEsol against r2SCAN": {"on_each_member's_sign": {"agree": 4, "disagree": 0}, "on_each_pair's_order": {"agree": 5, "disagree": 0, "too_close_to_tell": 1}, "mean_difference": 6.25, "mean_absolute_difference_as_percent_of_the_mean_size": 29.4, "mean_absolute_difference_in_changes_between_members_as_percent_of_their_mean_size": 83.3}, "RPBE against r2SCAN": {"on_each_member's_sign": {"agree": 4, "disagree": 0}, "on_each_pair's_order": {"agree": 5, "disagree": 0, "too_close_to_tell": 1}, "mean_difference": 6.25, "mean_absolute_difference_as_percent_of_the_mean_size": 29.4, "mean_absolute_difference_in_changes_between_members_as_percent_of_their_mean_size": 83.3}}}]}